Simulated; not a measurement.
{"title": "Ordered monolayers of R–COOH (R = octyl) on bare Re(0001)", "method": "Plane-wave PAW DFT in VASP 6.6.1, at 0 K with no vibrations. rev-vdW-DF2 relaxed the structures, and r²SCAN+rVV10, optB88-vdW and BEEF-vdW are single points on those. The three vdW-DFs use VASP's recommended PAW datasets at 500 eV, and r²SCAN+rVV10 harder ones at 600 eV. The single points have real-space projectors, a dipole correction and on a metal a finer mesh of k-points than the relaxations. Smearing is Gaussian, of 0.15 eV on a metal and otherwise 0.03, and energies are extrapolated to none. At each density, rigid molecules with extended chains were packed from random starts, the learned potential PET-MAD-S with D3 relaxed and varied the best of those, and DFT relaxed the lowest few. The free molecule is the lowest of up to four conformers, with its chain extended. A second search on the potential began from the lowest arrangements of the heads and their protons that it had found with ethyl tails.", "known_errors": "This kind of calculation missed our marks against measured monolayers, each of which was compared at its measured density, or else at the one with the lowest energy per molecule. For 33 layers the change of work function was off by 0.5 to 0.6 eV (69 to 87%, by the functional), mostly too negative, which is about as poor as guessing one value. Only 8 of those were measured from a clean face, and there rev-vdW-DF2 was off by 0.4 eV (56%). The tilts of 22 were off by 23° (109%), mostly too large. The thicknesses of 13 were off by 18%, and the densities of 18 by 19%, both mostly too small. The energies are unchecked. A second, harder search of 55 random layers found a packing over 0.1 eV lower for 3 of them, by up to 0.3 eV (16%). It moved their changes of work function, which depend strongly on the packing, by about 0.14 eV (12%) on average, and by up to 1.6 eV. Finer k-points moved 16 layers' energies by at most 0.02 eV (0.3% on average). The layer is a perfect crystal with at most three molecules in its cell, on a flat face. So small a cell can space the heads unevenly, which overstates a layer's crowding. A real layer has disordered chains, domains and pinholes, and may rebuild the face, as thiolates do on Cu, Ag and Au by binding adatoms. The search started from the stated form of the head, with acidic protons free to move, so another form may be lower. No barrier to forming the layer, or to its falling apart, was calculated. The energies leave out the entropy that a gas loses on binding, and any solvent, so they don't by themselves say which density forms. ", "face": {"name": "bare Re(0001)", "made": "The slab was cut from the bulk crystal, with 4 atomic layers. The lowest 2 are held at the bulk's places. It keeps the lattice constants of r²SCAN+rVV10, and was relaxed again in each layer's own cell."}, "molecule": {"formula": "C₉H₁₈O₂", "smiles": "OC(=O)CCCCCCCC", "R": "octyl"}, "equation": "R–COOH → RCOO* + ½ H₂", "notation": "* marks what is on the face, and a negative energy is downhill from the clean face and the gas. A tilt is from the face's normal, and the thickness runs from the clean face's highest atom to each molecule's highest, both other than H, and is averaged over the cell's molecules. The change of work function is that of the vacuum level over the face, against that under the slab.", "layers": [{"molecules_per_nm²": 5.08, "area_per_molecule_Å²": 19.7, "molecules_in_the_cell": 1, "k_points": "10×10", "energy_of_the_equation_per_molecule_eV": {"rev-vdW-DF2": -2.05, "r²SCAN+rVV10": -2.18, "optB88-vdW": -2.4, "BEEF-vdW": -1.65}, "energy_per_area_in_rev-vdW-DF2_eV_per_nm²": -10.4, "change_of_work_function_eV": {"rev-vdW-DF2": -1.85, "r²SCAN+rVV10": -1.92, "optB88-vdW": -1.77, "BEEF-vdW": -1.67}, "work_function_of_the_clean_slab_eV": {"rev-vdW-DF2": 5.26, "r²SCAN+rVV10": 5.16, "optB88-vdW": 5.25, "BEEF-vdW": 5.22}, "tilt_of_each_tail_degrees": [26], "thickness_Å": 12.0, "gauche_bonds_within_the_cell's_tails": 0, "each_molecule's_bonds_to_the_face_Å": ["O–Re 2.13, O–Re 2.14"], "packings_relaxed_with_the_potential": 172, "DFT's_other_packings_above_it_eV_per_molecule": [0.04, 0.05]}, {"molecules_per_nm²": 4.36, "area_per_molecule_Å²": 22.9, "molecules_in_the_cell": 2, "k_points": "4×9", "energy_of_the_equation_per_molecule_eV": {"rev-vdW-DF2": -2.07, "r²SCAN+rVV10": -2.21, "optB88-vdW": -2.4, "BEEF-vdW": -1.67}, "energy_per_area_in_rev-vdW-DF2_eV_per_nm²": -9.0, "change_of_work_function_eV": {"rev-vdW-DF2": -1.82, "r²SCAN+rVV10": -1.91, "optB88-vdW": -1.75, "BEEF-vdW": -1.68}, "work_function_of_the_clean_slab_eV": {"rev-vdW-DF2": 5.28, "r²SCAN+rVV10": 5.17, "optB88-vdW": 5.26, "BEEF-vdW": 5.23}, "tilt_of_each_tail_degrees": [39, 44], "thickness_Å": 10.6, "gauche_bonds_within_the_cell's_tails": 0, "each_molecule's_bonds_to_the_face_Å": ["O–Re 2.14, O–Re 2.15", "O–Re 2.12, O–Re 2.14"], "packings_relaxed_with_the_potential": 236, "DFT's_other_packings_above_it_eV_per_molecule": [0.05, 0.06, 0.08]}, {"molecules_per_nm²": 3.81, "area_per_molecule_Å²": 26.2, "molecules_in_the_cell": 1, "k_points": "8×9", "energy_of_the_equation_per_molecule_eV": {"rev-vdW-DF2": -2.05, "r²SCAN+rVV10": -2.21, "optB88-vdW": -2.38, "BEEF-vdW": -1.63}, "energy_per_area_in_rev-vdW-DF2_eV_per_nm²": -7.8, "change_of_work_function_eV": {"rev-vdW-DF2": -1.66, "r²SCAN+rVV10": -1.76, "optB88-vdW": -1.59, "BEEF-vdW": -1.54}, "work_function_of_the_clean_slab_eV": {"rev-vdW-DF2": 5.29, "r²SCAN+rVV10": 5.18, "optB88-vdW": 5.27, "BEEF-vdW": 5.24}, "tilt_of_each_tail_degrees": [51], "thickness_Å": 9.4, "gauche_bonds_within_the_cell's_tails": 0, "each_molecule's_bonds_to_the_face_Å": ["O–Re 2.14, O–Re 2.14"], "packings_relaxed_with_the_potential": 208, "DFT's_other_packings_above_it_eV_per_molecule": [0.04, 0.07, 0.08]}], "between_the_densities": {"molecules_per_nm²_with_the_lowest_energy_per_molecule": {"rev-vdW-DF2": 4.36, "r²SCAN+rVV10": 4.36, "optB88-vdW": 4.36, "BEEF-vdW": 4.36}, "one_density_is_within_0.05_eV_of_the_lowest_in_every_method": true, "energy_of_each_added_molecule_eV": {"from 3.81 to 4.36 per nm²": {"rev-vdW-DF2": -2.2, "r²SCAN+rVV10": -2.2, "optB88-vdW": -2.6, "BEEF-vdW": -2.0}, "from 4.36 to 5.08 per nm²": {"rev-vdW-DF2": -1.9, "r²SCAN+rVV10": -2.0, "optB88-vdW": -2.3, "BEEF-vdW": -1.5}}, "note": "An added molecule's energy is a small difference between two layers, which magnifies their errors several times."}, "structure_of_one_layer": {"molecules_per_nm²": 5.08, "cell_Å": [[-0.0, 4.766, 0.0], [-4.127, -2.383, 0.0], [0.0, 0.0, 36.0]], "atoms_Å": ["Re 0.00 1.59 1.00 held", "Re -2.75 -1.59 3.23 held", "Re -0.02 1.60 5.55", "Re -2.75 3.18 7.57", "Re -2.75 1.59 1.00 held", "Re -1.38 0.79 3.23 held", "Re -2.75 1.58 5.52", "Re -1.37 0.80 7.70", "Re -1.38 -0.79 1.00 held", "Re 0.00 3.18 3.23 held", "Re -1.37 3.98 5.52", "Re -4.13 0.79 7.70", "O -0.12 2.97 9.83", "C -0.80 2.05 10.41", "O -1.25 1.00 9.82", "C -1.18 2.24 11.86", "C -0.25 3.12 12.68", "C -0.81 3.37 14.08", "C 0.08 4.22 14.98", "C -0.54 4.44 16.36", "C 0.32 5.26 17.32", "C -0.34 5.46 18.68", "C 0.52 6.23 19.68", "H -2.19 2.69 11.83", "H -1.31 1.25 12.31", "H 0.75 2.65 12.75", "H -0.09 4.08 12.15", "H -1.00 2.40 14.57", "H -1.80 3.85 13.99", "H 0.28 5.20 14.50", "H 1.07 3.73 15.09", "H -1.52 4.93 16.24", "H -0.75 3.45 16.82", "H 1.30 4.76 17.45", "H 0.54 6.25 16.87", "H -1.31 5.98 18.54", "H -0.59 4.47 19.11", "H 0.79 7.23 19.28", "H 1.46 5.70 19.89", "H -0.00 6.38 20.64"]}, "run_times": ["rev-vdW-DF2 relaxation of a molecule in VASP, with the learned potential PET-MAD-S choosing the steps, 2 runs (29 atoms): 282 to 550 s each on 32 vCPUs (AMD EPYC, Intel Xeon).", "single points of a molecule in VASP, in rev-vdW-DF2, optB88-vdW, BEEF-vdW (29 atoms): 417 s on 32 vCPUs (AMD EPYC).", "single points of a molecule in VASP, in r²SCAN+rVV10 (29 atoms): 352 s on 32 vCPUs (AMD EPYC).", "rev-vdW-DF2 relaxation of a molecule in VASP, with the learned potential PET-MAD-S choosing the steps (2 atoms): 160 s on 8 vCPUs (AMD EPYC).", "single points of a molecule in VASP, in rev-vdW-DF2, optB88-vdW, BEEF-vdW (2 atoms): 206 s on 8 vCPUs (AMD EPYC).", "single points of a molecule in VASP, in r²SCAN+rVV10 (2 atoms): 183 s on 8 vCPUs (AMD EPYC).", "search over packings with the learned potential PET-MAD-S and D3, 12 runs (22 to 44 atoms): 79 to 244 s each on 16 vCPUs (AMD EPYC, Intel Xeon).", "rev-vdW-DF2 relaxation in VASP, with the learned potential PET-MAD-S choosing the steps, 15 runs (12 to 44 atoms): 420 to 2,353 s each on 16 vCPUs (AMD EPYC, Intel Xeon).", "single points in VASP, in rev-vdW-DF2, optB88-vdW, BEEF-vdW, 8 runs (12 to 44 atoms): 1,670 to 4,314 s each on 16 vCPUs (AMD EPYC, Intel Xeon).", "single points in VASP, in r²SCAN+rVV10, 6 runs (12 to 84 atoms): 1,991 to 5,314 s each on 32 vCPUs (AMD EPYC, Intel Xeon).", "single points in VASP, in rev-vdW-DF2, with spin, 2 runs (40 to 44 atoms): 858 to 1,223 s each on 16 vCPUs (AMD EPYC, Intel Xeon).", "search over packings with the learned potential PET-MAD-S and D3, 6 runs (48 to 84 atoms): 260 to 614 s each on 32 vCPUs (AMD EPYC, Intel Xeon).", "rev-vdW-DF2 relaxation in VASP, with the learned potential PET-MAD-S choosing the steps, 4 runs (84 atoms): 2,411 to 4,978 s each on 32 vCPUs (AMD EPYC).", "single points in VASP, in rev-vdW-DF2, optB88-vdW, BEEF-vdW, 2 runs (84 atoms): 3,594 to 3,861 s each on 32 vCPUs (AMD EPYC).", "single points in VASP, in rev-vdW-DF2, with spin (84 atoms): 1,542 s on 32 vCPUs (AMD EPYC)."]}